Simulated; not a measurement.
{"series": "Local modes of Si_Ga–O_i(-1) across hosts", "what_changes": "the host", "about": "These values are gathered from the members' own records, and the series may have further members that aren't given here. A pair of members is compared in the methods that have both. The methods disagree on it if two put it in opposite orders, each by more than any stated margin, and it's otherwise too close to tell if one is within that margin. Signs are counted likewise. A percentage is null where the mean size is within the margin. Agreement between methods doesn't show that they're right.", "quantities": [{"quantity": "the harmonic wavenumber of the highest local vibrational mode of the defect's light atoms and their neighbours, in cm⁻¹", "methods_and_checks": ["Plane-wave PAW DFT in VASP, by finite displacements, in cells of 64 to 224 sites. Each method relaxes the defect itself, on one fixed lattice. A mode counts as local only outside the host's phonon bands, so a defect with none may still vibrate faster than one whose mode lies in a gap between them. Another method's value is for the mode that is highest in r²SCAN, though it may not be that method's own highest. It's r²SCAN's value times their ratio, which may be from a smaller cell or fewer k-points. A small v is a vacancy. For modes of heavier atoms, r²SCAN passed a check against 45 measured lines in semiconductors, with none in an oxide. It found no mode for one. Its harmonic values of the rest were 2.0% off on average and 9% at worst, and its changes between defects in one host were 8% off, with the right sign in 269 of the 270 that were over 3%. HSE06 was about 2% off, and PBEsol and RPBE 3 to 4% too low."], "members": [{"member": "crystalline InGaZnO₄, with Ga and Zn ordered in rows", "note": "In r²SCAN it lies 32% above the host's phonon bands. The light atom with the largest share is O (57%), which is nearest to Si at 1.70 Å and Ga at 1.85 Å.", "r²SCAN": 921.0, "HSE06": 929.0, "PBEsol": 890.0, "RPBE": 909.0}, {"member": "β-Ga₂O₃", "note": "In r²SCAN it lies 16% above the host's phonon bands. The light atom with the largest share is O (27%), which is nearest to Si at 1.70 Å and Ga at 1.91 Å. Its form may be metastable in r²SCAN.", "r²SCAN": 936.0, "HSE06": 935.0, "PBEsol": 903.0}], "agreement": {"margin": 10.0, "all methods": {"on_each_member's_sign": {"agree": 2, "disagree": 0}, "on_each_pair's_order": {"agree": 0, "disagree": 0, "too_close_to_tell": 1}}, "HSE06 against r²SCAN": {"on_each_member's_sign": {"agree": 2, "disagree": 0}, "on_each_pair's_order": {"agree": 0, "disagree": 0, "too_close_to_tell": 1}, "mean_difference": 3.5, "mean_absolute_difference_as_percent_of_the_mean_size": 0.5, "mean_absolute_difference_in_changes_between_members_as_percent_of_their_mean_size": 60.0}, "PBEsol against r²SCAN": {"on_each_member's_sign": {"agree": 2, "disagree": 0}, "on_each_pair's_order": {"agree": 1, "disagree": 0}, "mean_difference": -32.0, "mean_absolute_difference_as_percent_of_the_mean_size": 3.4, "mean_absolute_difference_in_changes_between_members_as_percent_of_their_mean_size": 13.3}}}]}